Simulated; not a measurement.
{"material": "Fd-3m Ti₂C(100) on F-43m ScPdSb(100)", "family": "metals on semiconductors and insulators", "design": {"substrate": "ScPdSb", "film": "Ti2C", "fit": 1}, "method": "One abrupt interface between two stoichiometric slabs in vacuum, at 0 K, with the film strained to the substrate. Indices are on the axes of each space group's standard setting. Each crystal was relaxed beforehand in r²SCAN+rVV10 in VASP. The learned potential PET-MAD ranked its faces and endings, and with D3 chose the arrangement, and but for magnetic metals and some other magnets set the film's thinning and inner displacements and each slab's far face, which DFT holds as they are. r²SCAN+rVV10 in our DFT code (PAW, 480 eV, dipole correction) relaxed up to 6 Å on each side of the interface, and the same atoms of each slab alone, for up to three pairs of endings. The values are those of the pair with the highest work of separation less the cost of its two cuts, which is the potential's less what the bare slabs gain in DFT. Band edges are those of the unstrained bulk crystals in HSE06, plus any spin–orbit shift from r²SCAN in VASP, lined up by the atoms' potentials in each slab's middle, and followed to the interface along any field there.", "check_against_measurements": {"summary": "The barriers were compared with published measurements on 249 pairs, whatever face was measured and with a pair's two barriers related by its measured gap, and were 0.45 eV off for electrons and 0.53 for holes (root mean square), with the largest misses on wide gaps. Their differences between two substrates under one metal beat predicting none, though for electrons only narrowly without the gaps of over 5 eV, but those between two metals on one substrate didn't: they were 0.44 eV off against 0.38, though 70% of those measured at 0.2 eV or more had the right sign. The works were compared with those of 62 pairs, mostly from liquid drops on ceramics or glass and then raised by 28% (the median by which the solid metals' calculated surface energies exceed their liquids' measured surface tensions), and were 0.76 J/m² too high on average, most of all on nitrides, SiC and diamond, and their differences were worse than predicting none (1.04 against 0.54 J/m²). The dipole is unchecked. Where two metals' barriers were calculated to differ by 0.65 eV or more, the measured difference was typically a third of that, so a ranking of metals is the calculation's, and may not hold in real contacts. The 25 electron barriers that were calculated at 0.6 eV or less, with 1.5 eV or more for holes, were 0.5 eV too low on average. About a fifth of the library was added after this comparison: most of its magnets, ordered alloys and semimetals, every crystal of over 24 atoms, and those with Pr, Nd or a noble gas. Eleven electron barriers with those metals, seven of them Cr's, were then 0.77 eV off, or 0.43 without Cr on BN, which was 2.2 eV too low. Three more were stopped unfinished.", "properties": {"electron barrier": {"bar": "missed, with an error in a change of substrate of 0.63 eV, against a bar of 0.40 and 1.31 for predicting no change", "least_change_taken_as_resolved": "0.65 eV"}, "hole barrier": {"bar": "missed, with an error in a change of substrate of 0.80 eV, against a bar of 0.40 and 1.71 for predicting no change", "least_change_taken_as_resolved": "0.8 eV"}}, "failed": {"a barrier's change between two metals on one substrate": "an error of 0.44 eV, against a bar of 0.40 and 0.38 for predicting no change", "work of separation": "an error in a change of 1.04 J/m², against a bar of 0.45 and 0.54 for predicting no change"}}, "known_limit": "Against measurements of liquid metals on crystals with a gap, this method's works of separation did worse than predicting no change. They are those of ideal, clean faces, and can be many times the measured ones, above all on diamond, SiC and nitrides. Our DFT code often warns that a k-mesh, which is shifted off Γ, lacks the crystal's symmetry. For 107 bulk crystals with that warning, the HSE06 gaps were within 0.1 eV of VASP's. Its effect on the slabs is untested.", "warnings": ["Nothing tests how far the two crystals would react in time, or whether this interface could be grown. Other faces, endings or oxygen contents can give very different values."], "caution": "Some of these results are doubtful; see the notes after them.", "substrate": {"formula": "ScPdSb", "space_group": "F-43m", "lattice_lengths_A": [6.328, 6.328, 6.328], "face": "(100)", "cells_in_the_ending": 2, "outer_planes_before_relaxing": "Pd, Sc₂Sb₂ at 1.6 Å", "on_the_relaxed_bare_face": "each element's outermost atom lies at a depth of 0.0 Å for Pd, 1.1 Å for Sb and 1.3 Å for Sc", "hse06_gap_eV": 0.4, "r2scan_rvv10_gap_without_spin_orbit_coupling_eV": 0.33, "spin_orbit_coupling_included": true, "bare_ionisation_energy_eV": 3.82, "bare_electron_affinity_eV": 3.42}, "film": {"formula": "Ti2C", "space_group": "Fd-3m", "lattice_lengths_A": [8.612, 8.612, 8.612], "face": "(100)", "cells_in_the_ending": 1, "outer_planes_before_relaxing": "Ti₄C₂, Ti₄C₂ at 2.2 Å", "on_the_relaxed_bare_face": "each element's outermost atom lies at a depth of 0.0 Å for C and 0.1 Å for Ti", "note": "The lattice lengths are the unstrained crystal's, and the bare levels the strained film's.", "bare_work_function_eV": 3.75}, "fit": "1 cell of Ti₂C(100) on 2 of ScPdSb(100), with [01-1] along [001], in 40.0 Å² and 78 atoms; the film is strained by +3.9% and +3.9% in the plane and −6.0% along its normal", "values": {"electron_barrier_eV": 0.42, "hole_barrier_eV": -0.02, "work_of_separation_J_per_m2": 2.1, "shortest_distance_across_A": 2.37, "interface_dipole_eV": -0.1}, "standard_errors": {"electron_barrier_eV": 0.2, "hole_barrier_eV": 0.2, "interface_dipole_eV": 0.2}, "definitions": {"electron_barrier_eV": "The substrate's conduction edge less the Fermi level.", "hole_barrier_eV": "The Fermi level less the substrate's valence edge.", "work_of_separation_J_per_m2": "The energy to part the interface into two relaxed slabs, with the film still strained.", "shortest_distance_across_A": "The shortest distance between an atom of the substrate and one of the film.", "interface_dipole_eV": "How far joining raises the film's levels against the substrate's, from where a common vacuum level puts them.", "standard_errors": "Rough allowances for tied endings, a field in a slab, charge in r²SCAN's bands or a semimetal's gap on the k-mesh. They aren't statistical, and leave out the method's own error."}, "search": ["the learned potential PET-MAD, with D3's dispersion, relaxed 32 placings, and has a work of separation of 2.61 J/m² for this one", "ScPdSb(100) is made neutral by a partly filled outer plane, and ends, before relaxing and in 2 cells of its face, in Pd, Sc₂Sb₂ at 1.6 Å", "Ti₂C ends, before relaxing and in one cell of its face, in Ti₄C₂, Ti₄C₂ at 2.2 Å"], "other_endings": [], "bonding": "shortest distance across 2.37 Å (C–Sc, the film's atom first); contacts within 1.17 times their covalent radii and 0.7 Å of both atoms' shortest: C–Sc 2.5 per nm² at 2.37 Å, Ti–Pd 10.0 per nm² at 2.47–3.04 Å, Ti–Sb 5.0 per nm² at 2.98–3.05 Å, Ti–Sc 2.5 per nm² at 3.16 Å", "structure": {"cell_A": [[4.475, 4.475, 0.0], [-4.475, 4.475, 0.0], [0.0, 0.0, 46.08]], "symbols": "Pd Sc Sb Sc Sb Pd Pd Sc Sb Sc Sb Pd Pd Sc Sb Sc Sb Pd Pd Sc Sb Sc Sb Pd Pd Sc Sb Sc Sb Pd Pd Sc Sb Sc Sb Pd Pd Sc Sb Sc Sb Pd Ti Ti C C Ti Ti Ti Ti C C Ti Ti Ti Ti C C Ti Ti Ti Ti C C Ti Ti Ti Ti C C Ti Ti Ti Ti C C Ti Ti", "substrate_atoms": 42, "positions_from_the_learned_potential_A": [[-2.23, 4.47, 6.58], [4.4, 4.48, 7.85], [2.24, 6.57, 7.69], [0.07, 4.47, 7.85], [2.24, 2.37, 7.69], [-0.0, 6.71, 9.38], [0.0, 2.24, 9.38], [2.24, 2.24, 10.91], [-0.0, 4.47, 10.95], [2.24, 6.71, 10.91], [0.0, 8.95, 10.94], [-2.24, 4.47, 12.5], [2.24, 4.47, 12.5], [-4.47, 4.47, 14.08], [2.24, 6.71, 14.08], [0.0, 4.47, 14.08], [-2.24, 6.71, 14.08], [-0.0, 6.71, 15.66], [0.0, 2.24, 15.66], [-2.24, 6.71, 17.25], [0.0, 4.47, 17.25], [-2.24, 2.24, 17.25], [-4.47, 4.47, 17.25], [-2.24, 4.47, 18.83], [2.24, 4.47, 18.83], [-4.47, 4.47, 20.41], [-2.24, 2.24, 20.41], [0.0, 4.47, 20.41], [-2.24, 6.71, 20.41], [0.0, 6.71, 21.99], [0.0, 2.24, 21.99], [2.24, 2.24, 23.58], [-0.01, 4.48, 23.57], [-2.24, 2.25, 23.57], [-4.46, 4.47, 23.53], [-2.17, 4.53, 25.18], [2.18, 4.47, 25.1], [-0.01, 8.7, 26.44], [-2.15, 2.22, 26.7], [0.01, 4.84, 26.98], [2.19, 2.32, 26.87], [0.05, 1.4, 28.33], [-0.2, 0.86, 39.18], [2.28, 3.35, 39.19], [2.17, 5.45, 39.5], [-0.09, 7.7, 39.5], [0.04, 5.58, 39.42], [-2.43, 3.1, 39.42], [0.02, 7.59, 37.32], [2.06, 5.56, 37.31], [-2.33, 3.21, 37.41], [-0.07, 5.47, 37.41], [-0.19, 3.33, 37.48], [-2.21, 5.35, 37.48], [-0.19, 5.35, 35.35], [-2.21, 3.33, 35.34], [-2.32, 5.46, 35.42], [-0.08, 3.22, 35.42], [0.03, 1.1, 35.48], [2.05, 3.11, 35.48], [0.03, 3.11, 33.35], [-2.43, 5.58, 33.36], [2.16, 3.22, 33.44], [-0.08, 0.98, 33.43], [-0.19, 7.81, 33.5], [2.27, 5.35, 33.51], [-0.19, 0.86, 31.37], [2.27, 3.33, 31.4], [2.16, 5.46, 31.45], [-0.09, 7.69, 31.4], [0.03, 5.57, 31.48], [-2.45, 3.12, 31.57], [0.07, 7.55, 29.34], [2.07, 5.61, 29.41], [-2.3, 3.31, 29.52], [-0.04, 5.38, 29.29], [-0.22, 3.38, 29.81], [-2.18, 5.34, 29.57]], "relaxed_positions_A": [[-2.23, 4.47, 6.58], [4.4, 4.48, 7.85], [2.24, 6.57, 7.69], [0.07, 4.47, 7.85], [2.24, 2.37, 7.69], [-0.0, 6.71, 9.38], [0.0, 2.24, 9.38], [2.24, 2.24, 10.91], [-0.0, 4.47, 10.95], [2.24, 6.71, 10.91], [0.0, 8.95, 10.94], [-2.24, 4.47, 12.5], [2.24, 4.47, 12.5], [-4.47, 4.47, 14.08], [2.24, 6.71, 14.08], [0.0, 4.47, 14.08], [-2.24, 6.71, 14.08], [0.0, 6.71, 15.66], [0.0, 2.24, 15.66], [-2.24, 6.71, 17.25], [0.0, 4.47, 17.25], [-2.24, 2.24, 17.25], [-4.47, 4.47, 17.25], [-2.24, 4.47, 18.83], [2.24, 4.47, 18.83], [-4.47, 4.47, 20.41], [-2.24, 2.24, 20.41], [0.0, 4.47, 20.41], [-2.24, 6.71, 20.41], [0.0, 6.71, 21.99], [0.0, 2.24, 21.99], [2.25, 2.22, 23.58], [0.01, 4.47, 23.57], [-2.23, 2.23, 23.57], [-4.45, 4.46, 23.53], [-2.16, 4.49, 25.16], [2.22, 4.45, 25.1], [0.03, 8.71, 26.48], [-2.11, 2.19, 26.69], [0.03, 4.81, 27.02], [2.21, 2.28, 26.84], [0.04, 1.48, 28.31], [-0.24, 0.9, 39.34], [2.24, 3.39, 39.35], [2.13, 5.49, 39.66], [-0.12, 7.74, 39.66], [-0.0, 5.62, 39.58], [-2.47, 3.14, 39.58], [-0.02, 7.63, 37.47], [2.02, 5.6, 37.47], [-2.36, 3.25, 37.57], [-0.11, 5.51, 37.57], [-0.23, 3.37, 37.64], [-2.25, 5.39, 37.64], [-0.22, 5.39, 35.5], [-2.25, 3.37, 35.5], [-2.36, 5.5, 35.58], [-0.12, 3.26, 35.58], [-0.01, 1.13, 35.64], [2.01, 3.15, 35.64], [-0.01, 3.15, 33.51], [-2.47, 5.61, 33.52], [2.12, 3.26, 33.56], [-0.12, 1.02, 33.56], [-0.22, 7.83, 33.59], [2.23, 5.38, 33.61], [-0.23, 0.91, 31.49], [2.23, 3.37, 31.5], [2.12, 5.51, 31.54], [-0.13, 7.73, 31.51], [-0.02, 5.6, 31.52], [-2.47, 3.16, 31.62], [0.02, 7.6, 29.44], [2.04, 5.65, 29.48], [-2.36, 3.35, 29.57], [-0.07, 5.4, 29.31], [-0.27, 3.4, 29.82], [-2.21, 5.39, 29.56]], "largest_force_eV_per_A": 0.038}, "notes_on_the_results": {"warnings": ["ScPdSb's bare levels, and so the dipole, are those of its partly filled plane, and may be far from a real surface's. So may the line-up, where the crystals hardly bond.", "The Fermi level has reached r²SCAN's own valence band, whose carriers hold it back, so the barriers are less sure. The edges are read just behind the relaxed atoms.", "A negative barrier's size isn't reliable, since the edges were corrected after the charge had settled, and the k-mesh misses the band's extremum. It means that there is little or no barrier, and that the other is about the gap."]}, "run_times": ["structure search with the learned potential PET-MAD and D3 (78 atoms): 115 s on 16 vCPUs (AMD EPYC).", "r²SCAN+rVV10 potentials and edges of a bulk crystal in our DFT code (3 atoms): 10 s on 16 vCPUs (Intel Xeon).", "HSE06 band edges of a bulk crystal in our DFT code (3 atoms): 9 s on 16 vCPUs (AMD EPYC).", "r²SCAN+rVV10 relaxation of a slab in our DFT code, 3 runs (36 to 78 atoms): 69 to 508 s each on 16 vCPUs (Intel Xeon).", "r²SCAN+rVV10 single point of a slab in our DFT code, 3 runs (36 to 78 atoms): 61 to 249 s each on 16 vCPUs (Intel Xeon)."]}